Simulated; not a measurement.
{"film": "amorphous In–Zn oxide (In:Zn = 1:3)", "defect": "two H in an oxygen vacancy", "series": "Pairs of H in oxygen vacancies in amorphous In–Zn oxide (In:Zn = 1:3), from site to site", "method": "Plane-wave PAW DFT in our DFT code, at the one k-point (¼, ¼, ¼) and at the film's own fixed lattice. r²SCAN found the structures, with the middle of a smooth cutoff at 330 eV in the searches and then at 540 eV. HSE06, DD-PBE0 and HISS are single points at those structures, at 510 eV. DD-PBE0 has 1/ε∞ = 0.252 of exact exchange, by the film's calculated ε∞, and HISS is a double range-separated hybrid. An even number of electrons was relaxed without spin, and then tested for a lower magnetic state in r²SCAN, but in the hybrids only at saddles with a narrow gap. \"HSE06, relaxed\" is no single point, but has each structure converged again in HSE06. At each charge DFT relaxed starting structures about the site, and for a full shell that stayed there a learned potential proposed more. The lowest form at the site was taken, which needn't be the lowest in the cell. Where hops were searched, it then settled, step by step, into any lower minimum that it reaches with its electrons kept, either over less than 0.2 eV or, if that minimum is no hop away, by a way no higher than its lowest hop. Values are for the settled form unless they say otherwise. At charge 0 only forms with both H on metals were searched, and others may lie lower. At +2, which was searched less widely, the pair is H₂, or one H on metal with a hydroxyl near it. A hop moves an O or H by over 1.5 Å to another site, or changes what an H is bonded to. It keeps any trapped electrons at every minimum and saddle on its way, and in r²SCAN has a barrier back of at least 0.15 eV. Its barrier is r²SCAN's highest saddle over the start, with no zero-point energy or correction for images. Where it has several, those within 0.1 eV of that one were tested too, and some lower ones, as where its prefactor is large. Its rate adds the waiting time over any of them that lengthens the wait by a quarter or more in some method. An untested one may still be the slowest. A rate is along that one way, and counts no time in any minimum but the start. A hop's end may fall further. A single hop may be undone, so these aren't the activation energies of diffusion. Climbing-image nudged elastic bands (NEBs) ran towards the likeliest neighbouring minima. A saddle was sought at each hump, and any that converged was relaxed down both sides, until saddles, or NEBs with no hump, joined the two ends, or a few rounds had run. The lowest hops found are given, with each sort of end in turn. Rates are from harmonic transition-state theory with quantum modes and no thermal expansion, times Skodje and Truhlar's tunnelling factor for a parabolic barrier. A prefactor is one saddle's rate divided by exp(−barrier/kT), so it includes the zero-point energy, which the barrier leaves out. Every method's rate has r²SCAN's prefactor, in which any other mode within 15 cm⁻¹ of zero counts as 15. The modes are the whole cell's, at the lower cutoff. Structures and charges are r²SCAN's. In, Ga and Zn count as bonded to O within 2.65, 2.35 and 2.5 Å, and to H within 2.45, 2.2 and 2.25. A bond to O is broken or made if it passes that by 0.15 Å on both sides. Coordinates are in Å from the O, the vacant site, the H or the middle of two H.", "film's_making": "The film is modelled by 7 cubic, periodic and stoichiometric cells of 153 atoms, with no surface and no hydrogen of their own. A learned potential cooled each from a melt, at 30 K/ps from 1,900 to 700 K, at no pressure. Most compositions were cooled more slowly, but those like this one then tend to crystallise. 3 more of this film's cells were dropped for beginning to crystallise. r²SCAN relaxed the cells to zero pressure, though a cube keeps a shear stress of about 1 GPa, and aged them: it put a vacancy (neutral, and +2) or a proton at each O, or a hydride beside each metal atom, relaxed, undid that and relaxed again, and kept any form that was over 0.04 eV lower with no O–O or metal–metal bond. A wider search can still find lower ones. A sputtered or ALD film isn't made so, and its structure may differ.", "known_errors": "At 34 sites r²SCAN's search was repeated with twice the effort and another seed. Of their 50 lowest barriers, 37 stayed within 0.05 eV. The rest moved by a median of 24%, and three several-fold, mostly as the defect began in another form. At the full cutoff and with opposite finite differences, 12 hops' r²SCAN prefactors moved by 0.08 of a decade (root mean square; 20%), but the harmonic approximation itself wasn't tested. Converged again in cells eight times as large, in r²SCAN at the lower cutoff, 61 barriers moved by 0.10 eV (root mean square; 12% of their mean), and most where the defect rearranges the film widely. Nine more had saddles whose filled level lay over r²SCAN's conduction edge or within 0.3 eV of it, and at least four of those ionised. Even with their electrons kept at the defect, the nine fell by 25% on average (17% in HSE06 at those structures), and two by over 75%. At the same structures, 31 r²SCAN barriers differed in VASP by 0.05 eV (root mean square; 6%). Against the RPA at the same structures, 36 barriers of defects with H were on average 12% lower in r²SCAN, and 7 to 8% in HSE06 and DD-PBE0, while HISS's scattered by 12%. For 24 of bare vacancies, the root mean square difference was 5% in HSE06 and DD-PBE0, 10% in r²SCAN and 14% in HISS.", "lab_check": "We found no measured barrier or rate that is known to be this defect's, so these values are unchecked. Models of films' anneals and transistors' drift that were built on like calculations have missed their tests against measurements.", "cell": {"atoms": "In18 Zn54 O81", "side_Å": 12.42, "film's_density_g/cm³": 6.03}, "site": "cell 7, site 131 (InZn3), an O that was chosen at random, apart from its cell's others", "charges": [{"charge": "0", "start": {"vacant_O_site_in_the_perfect_film": {"its_metals_(and_how_many_O_each_has)": "Zn at 1.98 Å (4 O), Zn at 2.03 Å (5 O), Zn at 2.04 Å (4 O), In at 2.06 Å (5 O)", "electron's_potential_energy_over_the_mean_at_O_eV": 0.02}, "hydrogen_is": "two H on metals", "hydrogen": [{"nearest_O_Å": 2.581, "its_metals": "In at 1.82 Å (4 O), Zn at 1.93 Å (3 O), Zn at 2.22 Å (4 O)", "other_H_Å": 2.614, "Bader_charge_e": -0.44}, {"nearest_O_Å": 2.515, "its_metals": "Zn at 1.69 Å (3 O), Zn at 1.81 Å (4 O)", "other_H_Å": 2.614, "Bader_charge_e": -0.44}]}, "search": "61 relaxations at neighbouring places, 20 NEBs and 22 saddles", "ionising": "It can give electrons to the conduction band, as it becomes one H on metal and a hydroxyl. In r²SCAN the lowest such way found has its top 0.89 eV over the start. That is only an upper bound, and has no rate, since the band lies well over its true edge at this k-point.", "hops": [{"hop": "H moves among the metals", "saddles_on_the_way": 2, "H_moves_Å": [0.22, 4.56], "film's_change": {"furthest_move": "Zn by 0.46 Å"}, "saddle": {"its_unstable_mode_moves_most": "H", "hydrogen": [{"nearest_O_Å": 2.507, "its_metals": "In at 1.82 Å (4 O), Zn at 1.88 Å (3 O)", "other_H_Å": 4.209, "Bader_charge_e": -0.43}, {"nearest_O_Å": 2.19, "its_metals": "In at 1.72 Å (4 O)", "other_H_Å": 4.209, "Bader_charge_e": -0.33}], "atoms_within_3.5_Å_of_the_moving_H_xyz": "H 0.00 0.00 0.00; In 0.84 -0.84 1.25; O 0.51 2.08 0.45; Zn -1.76 -1.23 -0.91; Zn -1.20 2.01 -0.49; O -1.43 0.56 -1.84; O -0.89 -2.26 0.54; Zn 1.56 1.85 -1.08; O 2.49 -1.83 0.53; O 0.42 -2.52 -1.86; O 2.33 0.35 2.52; O -0.02 -1.60 3.09", "imaginary_wavenumber_cm⁻¹": 272}, "end": {"hydrogen_is": "two H on metals", "hydrogen": [{"nearest_O_Å": 2.55, "its_metals": "Zn at 1.80 Å (3 O), In at 1.83 Å (4 O)", "other_H_Å": 6.235, "Bader_charge_e": -0.43}, {"nearest_O_Å": 2.445, "its_metals": "Zn at 1.79 Å (4 O), In at 1.90 Å (5 O)", "other_H_Å": 6.235, "Bader_charge_e": -0.42}]}, "end_over_the_start_eV": {"r²SCAN": -0.12, "HSE06": -0.1, "DD-PBE0": -0.1, "HISS": -0.13, "HSE06, relaxed": -0.09}, "barrier_eV": {"r²SCAN": 0.56, "HSE06": 0.47, "DD-PBE0": 0.47, "HISS": 0.39, "HSE06, relaxed": 0.48}, "barrier's_range_across_methods": {"eV": 0.17, "percent_of_their_mean": 35}, "zero-point_change_eV": 0.01, "other_saddles_that_slow_it": [{"over_r²SCAN's_highest_eV": {"r²SCAN": -0.22, "HSE06": -0.1, "DD-PBE0": -0.1, "HISS": -0.01}, "imaginary_wavenumber_cm⁻¹": 112, "zero-point_change_eV": -0.02, "prefactor_THz": {"100 °C": 8.6, "250 °C": 7.9, "400 °C": 7.7}}], "rates": {"100 °C": {"prefactor_THz": 6.1, "log10_of_the_rate_per_second": {"r²SCAN": 5.2, "HSE06": 6.4, "DD-PBE0": 6.4, "HISS": 7.3, "HSE06, relaxed": 6.3}, "range_in_decades": 2.1, "H's_rate_over_D's": 1.3}, "250 °C": {"prefactor_THz": 7.2, "log10_of_the_rate_per_second": {"r²SCAN": 7.5, "HSE06": 8.3, "DD-PBE0": 8.3, "HISS": 8.9, "HSE06, relaxed": 8.2}, "H's_rate_over_D's": 1.3}, "400 °C": {"prefactor_THz": 7.9, "log10_of_the_rate_per_second": {"r²SCAN": 8.7, "HSE06": 9.3, "DD-PBE0": 9.3, "HISS": 9.7, "HSE06, relaxed": 9.2}, "range_in_decades": 1.0, "H's_rate_over_D's": 1.3}}, "notes": ["Its rates, and H's over D's (in r²SCAN), count the other saddle given too, while the barrier and the prefactor beside them are those of r²SCAN's highest alone. A height over it is from single points at both saddles, as the search left them, with spin tested only at a narrow gap. Relaxed HSE06 takes HSE06's."]}, {"hop": "from two H on metals to H₂", "saddles_on_the_way": 1, "H_moves_Å": [2.87, 0.62], "film's_change": {"furthest_move": "Zn by 0.47 Å"}, "saddle": {"its_unstable_mode_moves_most": "H", "hydrogen": [{"nearest_O_Å": 2.544, "its_metals": "In at 1.95 Å (4 O), Zn at 2.01 Å (3 O), Zn at 2.19 Å (3 O)", "other_H_Å": 1.156, "Bader_charge_e": -0.17}, {"nearest_O_Å": 2.573, "its_metals": "Zn at 1.75 Å (3 O), Zn at 2.09 Å (4 O)", "other_H_Å": 1.156, "Bader_charge_e": -0.33}], "imaginary_wavenumber_cm⁻¹": 1089}, "end": {"hydrogen_is": "H₂", "hydrogen": [{"nearest_O_Å": 1.828, "other_H_Å": 0.764, "Bader_charge_e": 0.12}, {"nearest_O_Å": 2.424, "its_metals": "Zn at 2.07 Å (4 O)", "other_H_Å": 0.764, "Bader_charge_e": -0.17}], "trapped_electrons": {"of_the_highest_filled_level": "In with 4 O has 21% (and gains 0.75 e), Zn with 3 O has 11% (and gains 0.24 e), Zn with 4 O has 6% (and gains 0.12 e)", "closest_of_those_metals": "In–Zn at 2.86 Å, against 3.36 in the perfect film"}}, "end_over_the_start_eV": {"r²SCAN": 0.13, "HSE06": 0.22, "DD-PBE0": 0.23, "HISS": 0.4, "HSE06, relaxed": 0.22}, "barrier_eV": {"r²SCAN": 1.01, "HSE06": 1.12, "DD-PBE0": 1.14, "HISS": 1.3, "HSE06, relaxed": 1.12}, "barrier's_range_across_methods": {"eV": 0.29, "percent_of_their_mean": 26}, "zero-point_change_eV": -0.08, "rates": {"100 °C": {"prefactor_THz": 670.0, "log10_of_the_rate_per_second": {"HSE06": -0.3, "DD-PBE0": -0.6, "HISS": -2.7, "HSE06, relaxed": -0.3}, "range_in_decades": 2.4, "H's_rate_over_D's": 3.3}, "250 °C": {"prefactor_THz": 280.0, "log10_of_the_rate_per_second": {"HSE06": 3.6, "DD-PBE0": 3.4, "HISS": 1.9, "HSE06, relaxed": 3.6}, "range_in_decades": 1.7, "H's_rate_over_D's": 2.1}, "400 °C": {"prefactor_THz": 190.0, "log10_of_the_rate_per_second": {"HSE06": 5.9, "DD-PBE0": 5.7, "HISS": 4.6, "HSE06, relaxed": 5.9}, "range_in_decades": 1.3, "H's_rate_over_D's": 1.8}}, "notes": ["At the saddle, in r²SCAN, the highest filled level lies over the conduction edge or within 0.3 eV of it, so in a larger cell the band may take its electrons.", "At the end, in r²SCAN, the highest filled level lies over the conduction edge or within 0.3 eV of it, so in a larger cell the band may take its electrons."]}, {"hop": "from two H on metals to one H on metal and a hydroxyl", "saddles_on_the_way": 1, "H_moves_Å": [2.56, 0.17], "film's_change": {"furthest_move": "Zn by 0.94 Å", "move_over_0.5_Å": "1 Zn and 1 O", "bonds_broken": "1 Zn–O"}, "saddle": {"its_unstable_mode_moves_most": "H", "hydrogen": [{"nearest_O_Å": 1.493, "its_metals": "Zn at 1.77 Å (2 O), In at 2.35 Å (4 O)", "other_H_Å": 3.202, "Bader_charge_e": -0.05}, {"nearest_O_Å": 2.467, "its_metals": "Zn at 1.73 Å (2 O), Zn at 1.74 Å (3 O), Zn at 2.02 Å (3 O)", "other_H_Å": 3.202, "Bader_charge_e": -0.45}], "atoms_within_3.5_Å_of_the_moving_H_xyz": "H 0.00 0.00 0.00; O -0.74 1.12 -0.66; Zn 0.81 0.59 1.45; In 0.26 -2.15 0.91; Zn -2.13 -0.34 -1.01; O -1.57 -2.19 -0.38; Zn 2.04 -1.05 -1.58; O -0.47 0.59 2.90; O 1.44 0.62 -2.56; O 1.88 2.19 0.94; O -2.95 0.42 0.81; O 3.11 0.04 -0.39; H 2.02 -0.10 2.48; In 2.34 1.95 -1.05; Zn -0.47 2.23 -2.31; O -1.45 -1.01 -2.87; In -2.41 2.41 -0.08", "imaginary_wavenumber_cm⁻¹": 1281}, "end": {"hydrogen_is": "one H on metal and a hydroxyl", "hydrogen": [{"nearest_O_Å": 0.989, "next_O_Å": 1.78, "between_those_O_Å": 2.76, "nearest_O's_metals": "Zn at 2.00 Å (4 O), Zn at 2.11 Å (5 O), In at 2.17 Å (5 O)", "other_H_Å": 3.93, "Bader_charge_e": 0.6}, {"nearest_O_Å": 2.402, "its_metals": "Zn at 1.71 Å (2 O), Zn at 1.80 Å (3 O), Zn at 1.89 Å (3 O)", "other_H_Å": 3.93, "Bader_charge_e": -0.45}], "trapped_electrons": {"of_the_highest_filled_level": "In with 4 O has 20% (and gains 0.72 e), Zn with 2 O has 13% (and gains 0.42 e), Zn with 4 O has 6% (and gains 0.11 e)", "closest_of_those_metals": "In–Zn at 2.67 Å, against 3.36 in the perfect film"}}, "end_over_the_start_eV": {"r²SCAN": 0.11, "HSE06": 0.06, "DD-PBE0": 0.07, "HISS": 0.14, "HSE06, relaxed": 0.06}, "barrier's_range_across_methods": {"eV": 0.35, "percent_of_their_mean": 25}, "zero-point_change_eV": -0.05, "rates": {"100 °C": {"prefactor_THz": 230.0, "log10_of_the_rate_per_second": {"r²SCAN": -2.9, "HSE06": -4.5, "DD-PBE0": -4.7, "HISS": -7.7, "HSE06, relaxed": -4.5}, "range_in_decades": 4.7, "H's_rate_over_D's": 3.5}, "250 °C": {"prefactor_THz": 86.0, "log10_of_the_rate_per_second": {"r²SCAN": 1.6, "HSE06": 0.5, "DD-PBE0": 0.4, "HISS": -1.8, "HSE06, relaxed": 0.5}, "range_in_decades": 3.4, "H's_rate_over_D's": 2.0}, "400 °C": {"prefactor_THz": 61.0, "log10_of_the_rate_per_second": {"r²SCAN": 4.2, "HSE06": 3.3, "DD-PBE0": 3.2, "HISS": 1.6, "HSE06, relaxed": 3.3}, "range_in_decades": 2.6, "H's_rate_over_D's": 1.7}}, "notes": ["At the end, in r²SCAN, the highest filled level lies over the conduction edge or within 0.3 eV of it, so in a larger cell the band may take its electrons."]}]}], "note_on_the_runs": "A run of rough relaxations has up to four, with the time of all and the steps of the longest.", "run_times": ["rough r²SCAN relaxations of a search, in our DFT code, 16 runs (154 atoms): 181 to 608 s each on 8 vCPUs (AMD EPYC).", "rough r²SCAN bands, with their saddles and descents, in our DFT code, 20 runs (154 atoms): 147 to 2,620 s each on 8 vCPUs (AMD EPYC, Intel Xeon).", "r²SCAN saddle search and single point, in our DFT code, 4 runs (154 atoms): 195 to 443 s each on 8 vCPUs (AMD EPYC).", "single points in HSE06, DD-PBE0, HISS, with the search for lower states, in our DFT code, 6 runs (154 atoms): 33 to 80 s each on one H200.", "HSE06 saddle search and single point, in our DFT code, 3 runs (154 atoms): 20 to 24 s each on one H200.", "r²SCAN relaxation and single point, in our DFT code, 3 runs (154 atoms): 133 to 215 s each on 8 vCPUs (AMD EPYC, Intel Xeon).", "HSE06 relaxation and single point, in our DFT code, 3 runs (154 atoms): 19 s each on one H200.", "the whole cell's rough r²SCAN force constants, by finite differences, in our DFT code, 4 runs (154 atoms): 137 to 143 s each on one H200.", "the whole cell's rough r²SCAN force constants, by finite differences, in our DFT code (154 atoms): 180 s on one H100.", "single points in r²SCAN, HSE06, DD-PBE0, HISS, with the search for lower states, in our DFT code, 2 runs (154 atoms): 37 to 55 s each on one H100."]}